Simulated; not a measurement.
{"formula": "Mg2Pd5Bi", "space_group": "Pbam", "property": "plasma frequency and Fermi velocity", "method": {"name": "r²SCAN", "program": "The DFT code and BoltzTraP2 26.3.1", "known_error": "In our tests on 28 metals, its plasma frequencies missed the measured ones by 13% in the median and were mostly too high, most of all in the magnets Fe and FeSn, at 1.7 and 2.6 times the measured."}, "notes": ["BoltzTraP2 interpolated the bands from 936 irreducible k-points. The sums over the Fermi surface are at 300 K, without spin–orbit coupling. The plasma frequency is Drude's, unscreened. All electrons are taken to have one mean free path λ, which isn't calculated. Correlations that make electrons heavier are left out."], "values": {"plasma_frequency_eV": 3.54, "rms_fermi_velocity_1e5_m_per_s": 4.44, "resistivity_times_mean_free_path_1e-16_ohm_m2": 19.1, "lowest_plasma_frequency_eV": 3.12, "highest_plasma_frequency_eV": 3.87, "resistivity_times_mean_free_path_along_best_axis_1e-16_ohm_m2": 16.3, "resistivity_times_mean_free_path_along_worst_axis_1e-16_ohm_m2": 24.1}, "structure": {"cell": {"a": 5.667, "b": 11.141, "c": 4.182}, "sites": [["Mg", "4g", 0.1842, 0.1433, 0], ["Pd", "2b", 0, 0, 0.5], ["Pd", "4g", 0.2167, 0.3821, 0], ["Pd", "4h", 0.0553, 0.7486, 0.5], ["Bi", "2d", 0, 0.5, 0.5]], "relaxed_in": "r²SCAN", "starting_structure": "a guess, made by putting other elements into another crystal's structure, and relaxing or resizing it with learned potentials"}, "ground_state": {"method": "r²SCAN", "program": "dft", "energy_above_hull_meV_per_atom": 0, "magnetic_order": "none"}, "notes_on_the_results": {"notes": ["The plasma frequency is 3.87 eV along a, 3.59 along c and 3.12 along b, with a root mean square of 3.54. On their own k-mesh, these sums have 0.40 states per eV and atom at the Fermi level.", "The resistivity times λ is 16.3 × 10⁻¹⁶ Ω m² along a, 18.4 along c and 24.1 along b, with a harmonic mean of 19.1."]}, "run_times": {"this_property": ["r²SCAN single point with band energies, 8 runs (16 atoms, 180 k-points): from 21 s (bands at 360 k-points) to 35 s (bands at 320 k-points) on 16 vCPUs, summing to 3.9 min.", "BoltzTraP2, band interpolation and Boltzmann transport, 4 runs (16 atoms): from 4 s (7 bands, 64 irreducible k-points) to 9 s (8 bands, 936 irreducible k-points) on 4 vCPUs (Intel Xeon), summing to 23 s.", "Together these used 63 vCPU-minutes."]}}